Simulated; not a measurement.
{"series": "Paramagnetic pairs with an interstitial Ni in silicon, at the charge +1", "what_changes": "its partner (a small v is a vacancy)", "about": "These values are gathered from the members' own records, and the series may have further members that aren't given here. A pair of members is compared in the methods that have both. The methods disagree on it if two put it in opposite orders, each by more than any stated margin, and it's otherwise too close to tell if one is within that margin. Signs are counted likewise. A percentage is null where the mean size is within the margin. Agreement between methods doesn't show that they're right.", "quantities": [{"quantity": "the principal hyperfine coupling of ²⁹Si, for the shell and along the axis where it's largest in HSE06, in MHz", "methods_and_checks": ["These are calculated by DFT in VASP, in HSE06, a dielectric-dependent PBE0, r²SCAN and PBEsol, all at HSE06's static structure, with no spin–orbit coupling. Even in the hybrids, a small isotropic part can be off by tens of per cent or more for that reason, as each record's tests on radicals show. Each cell has one k-point. For the same spin density a coupling goes as 1/S. Against measured couplings, HSE06's median error in size was 7% for nuclei other than transition-metal guests' own, which passed our check, and 39% for those, which missed it: d³ and d⁵ ions were too small, and the d⁷ and d⁸ ions of Co, Ni and Cu too large."], "members": [{"member": "S_Si, S = 1/2", "note": "the PAW file's error in its metal's a is large. In PBEsol this coupling differs between the one k-point and a mesh by 28% of the larger.", "HSE06": -80.9, "DD-PBE0": -59.2, "r²SCAN": -86.4, "PBEsol": -39.1}, {"member": "Se_Si, S = 1/2", "note": "its spin is spread widely. In PBEsol this coupling differs between the one k-point and a mesh by 17% of the larger.", "HSE06": -59.7, "DD-PBE0": -54.6, "r²SCAN": -73.4, "PBEsol": -45.0}, {"member": "Sn_Si, S = 1/2", "note": "its one k-point may be rough; the PAW file's error in its metal's a is large", "HSE06": -34.3, "DD-PBE0": -20.2, "r²SCAN": -27.8, "PBEsol": -15.0}], "agreement": {"margin": 1.0, "all methods": {"on_each_member's_sign": {"agree": 3, "disagree": 0}, "on_each_pair's_order": {"agree": 2, "disagree": 1}}, "DD-PBE0 against HSE06": {"on_each_member's_sign": {"agree": 3, "disagree": 0}, "on_each_pair's_order": {"agree": 3, "disagree": 0}, "mean_difference": 13.6, "mean_absolute_difference_as_percent_of_the_mean_size": 23.4, "mean_absolute_difference_in_changes_between_members_as_percent_of_their_mean_size": 35.6}, "r²SCAN against HSE06": {"on_each_member's_sign": {"agree": 3, "disagree": 0}, "on_each_pair's_order": {"agree": 3, "disagree": 0}, "mean_difference": -4.23, "mean_absolute_difference_as_percent_of_the_mean_size": 14.7, "mean_absolute_difference_in_changes_between_members_as_percent_of_their_mean_size": 43.3}, "PBEsol against HSE06": {"on_each_member's_sign": {"agree": 3, "disagree": 0}, "on_each_pair's_order": {"agree": 2, "disagree": 1}, "mean_difference": 25.3, "mean_absolute_difference_as_percent_of_the_mean_size": 43.3, "mean_absolute_difference_in_changes_between_members_as_percent_of_their_mean_size": 58.2}}}]}